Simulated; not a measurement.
{"property": "energy of slip along a plane", "host": "PbSe", "host_structure": "rock-salt", "slip": "slip by 1/6[-1 -1 2] on (1 1 1)", "series": ["The slip by 1/6[-1 -1 2] on (1 1 1) in rock-salt crystals", "Slip in rock-salt PbSe"], "definition": "It's the generalised stacking-fault energy: the excess over the perfect crystal, for each unit of area, as the crystal above a plane slips on that below. Its highest value is the unstable fault energy, and isn't a dislocation's Peierls barrier. On the straight path the atoms and the cell relax only along the normal. No atom relaxes along the vector, and the plane keeps its smallest cell, so a lower route may exist.", "method": "r²SCAN, with plane waves and PAW, in a leaning periodic cell of 12 atoms with no vacuum, and one slip plane in its 21 Å. The learned potential PET-MAD mapped 99 shifts, up to 0.9 Å to either side of the straight path. It found no route over 4% lower, and r²SCAN's top fell by under 2% when it was shaken and freed sideways. The plane waves faded out smoothly about a cutoff of 450 eV, with Gaussian smearing of 0.05 eV, and energies are taken to zero width. It was relaxed on 6×6×1 k-points, and its energy is on 11×11×1. The DFT code's search for lower electronic states ran on each final structure, and included magnetic ones. HSE06, PBEsol and LDA repeated the highest points and the end as single points on r²SCAN's structures, at 300, 300 and 300 eV. The structures were scaled by 0.988 for PBEsol and 0.978 for LDA, which brings the pure host to that functional's own volume. HSE06 took the coarser mesh, and its energies add r²SCAN's change from that to the finer one. There is no spin–orbit coupling, and no vibration or temperature. Neighbours are listed out to 3.77 Å, or to 1.22 times the nearest one's distance if that is more.", "known_errors": "The energy of slip hasn't been checked against measurements. Cells half as long again moved six curves' tops by 0.3% on average. A search on a wider grid, with about four times the points, found no lower unbroken path for any of 20 curves drawn at random.", "doubts": ["Some of these results are doubtful; see the notes after them."], "geometry_r2SCAN": {"vector_in_the_printed_cells_ang": [-2.184, -1.261, 0.0], "its_length_ang": 2.522, "gap_between_the_atomic_planes_ang": 1.783}, "straight_path": {"highest_energy_mJ_per_m2": {"r2SCAN": 295, "HSE06": 291, "PBEsol": 332, "LDA": 365}, "agreement": "The methods agree on the sign. They span 74, or 23% of their mean size.", "its_share_of_the_vector": 0.76, "steepest_slope_r2SCAN_GPa": 2.66, "curve_r2SCAN": {"share_of_the_vector": [0.1, 0.2, 0.3, 0.4, 0.5, 0.6, 0.7, 0.76, 0.8, 0.9, 1.0], "energy_mJ_per_m2": [34.8, 98.9, 161, 214, 253, 279, 292, 295, 294, 287, 281], "restoring_stress_GPa": [2.17, 2.52, 2.27, 1.78, 1.27, 0.77, 0.3, 0.04, -0.11, -0.31, 0.0], "expansion_along_the_normal_ang": [0.07, 0.22, 0.35, 0.45, 0.53, 0.57, 0.58, 0.57, 0.54, 0.5, 0.46], "gap_on_the_mesh_eV": [1.28, 1.33, 1.29, 1.24, 1.21, 1.2, 1.23, 1.25, 1.26, 1.27, 1.33], "shortest_distance_across_the_plane_ang": ["Pb–Se 3.07", "Pb–Se 3.08", "Pb–Se 3.09", "Pb–Se 3.11", "Pb–Se 3.13", "Pb–Se 3.15", "Pb–Se 3.18", "Pb–Se 3.19", "Pb–Se 3.20", "Pb–Se 3.24", "Pb–Se 3.31"]}, "at_the_highest_point_r2SCAN": {"on_the_coarser_mesh_mJ_per_m2": 297, "nearest_inequivalent_atoms": [{"element": "Pb", "height_ang": -4.77, "neighbours_ang": "3 Se at 2.991, 3 Se at 3.224", "bader_charge_e": 0.95}, {"element": "Se", "height_ang": -2.76, "neighbours_ang": "3 Pb at 3.013, 3 Pb at 3.224", "bader_charge_e": -0.94}, {"element": "Pb", "height_ang": -1.12, "neighbours_ang": "3 Se at 3.013, 2 Se at 3.191", "bader_charge_e": 0.93}, {"element": "Se", "height_ang": 1.12, "neighbours_ang": "3 Pb at 3.002, 2 Pb at 3.191", "bader_charge_e": -0.94}, {"element": "Pb", "height_ang": 2.74, "neighbours_ang": "3 Se at 3.002, 3 Se at 3.225", "bader_charge_e": 0.95}, {"element": "Se", "height_ang": 4.75, "neighbours_ang": "3 Pb at 2.990, 3 Pb at 3.225", "bader_charge_e": -0.95}], "cell_ang": [[4.369, 0.0, 0.0], [2.184, 3.783, 0.0], [-1.66, -0.958, 21.975]], "atoms_ang": ["Se 4.369 2.522 0.716", "Pb 2.184 1.261 2.325", "Se 0.000 0.000 4.329", "Pb 4.369 2.522 5.937", "Se 2.184 1.261 7.944", "Pb 0.000 0.000 9.593", "Se 2.709 1.564 11.824", "Pb 0.524 0.303 13.452", "Se 4.893 2.825 15.462", "Pb 2.709 1.564 17.069", "Se 0.524 0.303 19.077", "Pb 4.893 2.825 20.684"]}}, "energy_at_the_straight_path's_end_mJ_per_m2": {"r2SCAN": 281, "HSE06": 277, "PBEsol": 290, "LDA": 315}, "perfect_crystal_r2SCAN": {"space_group": "Fm-3m (225)", "unstrained_cell_to_which_the_indices_refer": {"a_ang": 6.178, "b_ang": 6.178, "c_ang": 6.178, "alpha": 90.0, "beta": 90.0, "gamma": 90.0}, "bulk_modulus_at_fixed_shape_and_sites_GPa": 52, "unstrained_gap_eV": 0.67, "atoms": [{"element": "Se", "neighbours_ang": "6 Pb at 3.089", "bader_charge_e": -0.96}, {"element": "Pb", "neighbours_ang": "6 Se at 3.089", "bader_charge_e": 0.96}]}, "notes_on_the_results": {"doubts": ["Bonds far from the fault changed by up to 0.13 Å (4%), so the crystal is soft or unstable, and the energy depends on the cell's height."]}, "run_times": ["r²SCAN relaxation of the perfect crystal, in the DFT code (2 atoms): 11 s on 8 vCPUs (AMD EPYC).", "a search of paths of slip on the learned potential PET-MAD (8 atoms): 36 s on 16 vCPUs (AMD EPYC).", "r²SCAN single points of the perfect crystal, in the DFT code (12 atoms): 67 s on 8 vCPUs (Intel Xeon).", "r²SCAN relaxations and single points along a slip, in the DFT code, 3 runs (12 atoms): 85 to 397 s each on 16 vCPUs (AMD EPYC, Intel Xeon).", "HSE06 single points on r²SCAN's structures, in the DFT code (12 atoms): 222 s on 16 vCPUs (AMD EPYC 9755).", "PBEsol search for the perfect crystal's volume, in the DFT code (2 atoms): 6 s on 8 vCPUs (AMD EPYC 9755).", "PBEsol single points on r²SCAN's structures, in the DFT code (12 atoms): 65 s on 16 vCPUs (AMD EPYC 9755).", "LDA search for the perfect crystal's volume, in the DFT code (2 atoms): 8 s on 8 vCPUs (AMD EPYC 9755).", "LDA single points on r²SCAN's structures, in the DFT code (12 atoms): 41 s on 16 vCPUs (AMD EPYC 9755)."]}